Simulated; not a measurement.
{"formula": "SrPtGeSi", "space_group": "Cmcm", "property": "plasma frequency and Fermi velocity", "method": {"name": "r²SCAN", "program": "The DFT code and BoltzTraP2 26.3.1", "known_error": "In our tests on 28 metals, its plasma frequencies missed the measured ones by 13% in the median and were mostly too high, most of all in the magnets Fe and FeSn, at 1.7 and 2.6 times the measured."}, "notes": ["BoltzTraP2 interpolated the bands from 528 irreducible k-points. The sums over the Fermi surface are at 300 K, without spin–orbit coupling. The plasma frequency is Drude's, unscreened. All electrons are taken to have one mean free path λ, which isn't calculated. Correlations that make electrons heavier are left out."], "structure": {"cell": {"a": 4.431, "b": 17.636, "c": 4.242}, "sites": [["Sr", "4c", 0, 0.1076, 0.25], ["Pt", "4c", 0, 0.3156, 0.25], ["Ge", "4c", 0, 0.4591, 0.25], ["Si", "4c", 0, 0.7511, 0.25]], "relaxed_in": "r²SCAN", "starting_structure": "a guess, made by putting other elements into another crystal's structure, and relaxing or resizing it with learned potentials"}, "values": {"plasma_frequency_eV": 4.69, "rms_fermi_velocity_1e5_m_per_s": 6.73, "resistivity_times_mean_free_path_1e-16_ohm_m2": 15.9, "lowest_plasma_frequency_eV": 2.8, "highest_plasma_frequency_eV": 5.88, "resistivity_times_mean_free_path_along_best_axis_1e-16_ohm_m2": 10.1, "resistivity_times_mean_free_path_along_worst_axis_1e-16_ohm_m2": 39.2}, "ground_state": {"method": "r²SCAN", "program": "dft", "energy_above_hull_meV_per_atom": 0, "magnetic_order": "none"}, "notes_on_the_results": {"notes": ["The plasma frequency is 5.88 eV along c, 4.86 along a and 2.80 along b, with a root mean square of 4.69. On their own k-mesh, these sums have 0.39 states per eV and atom at the Fermi level.", "The resistivity times λ is 10.1 × 10⁻¹⁶ Ω m² along c, 15.7 along a and 39.2 along b, with a harmonic mean of 15.9."]}, "run_times": {"this_property": ["r²SCAN single point with band energies (8 atoms, 270 k-points, bands at 88 k-points): 20 s on 4 vCPUs (AMD EPYC).", "r²SCAN single point with band energies, 4 runs (8 atoms, 270 k-points): from 9 s (bands at 216 k-points) to 15 s (bands at 528 k-points) on 16 vCPUs (AMD EPYC), summing to 52 s.", "BoltzTraP2, band interpolation and Boltzmann transport, 3 runs (8 atoms, 5 bands): from 7 s (88 irreducible k-points) to 9 s (528 irreducible k-points) on 4 vCPUs (Intel Xeon), summing to 23 s.", "Together these used 17 vCPU-minutes."]}}